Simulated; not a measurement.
{"material": "Cmcm HfGe₂(010) on F-43m GaSb(100)", "family": "metals on semiconductors and insulators", "design": {"substrate": "GaSb", "film": "HfGe2", "fit": 1}, "method": "One abrupt interface between two stoichiometric slabs in vacuum, at 0 K, with the film strained to the substrate. Indices are on the axes of each space group's standard setting. Each crystal was relaxed beforehand in r²SCAN+rVV10 in VASP. The learned potential PET-MAD ranked its faces and endings, and with D3 chose the arrangement, and but for magnetic metals and some other magnets set the film's thinning and inner displacements and each slab's far face, which DFT holds as they are. r²SCAN+rVV10 in our DFT code (PAW, 480 eV, dipole correction) relaxed up to 6 Å on each side of the interface, and the same atoms of each slab alone, for up to three pairs of endings. The values are those of the pair with the highest work of separation less the cost of its two cuts, which is the potential's less what the bare slabs gain in DFT. Band edges are those of the unstrained bulk crystals in HSE06, plus any spin–orbit shift from r²SCAN in VASP, lined up by the atoms' potentials in each slab's middle, and followed to the interface along any field there.", "check_against_measurements": {"summary": "The barriers were compared with published measurements on 249 pairs, whatever face was measured and with a pair's two barriers related by its measured gap, and were 0.45 eV off for electrons and 0.53 for holes (root mean square), with the largest misses on wide gaps. Their differences between two substrates under one metal beat predicting none, though for electrons only narrowly without the gaps of over 5 eV, but those between two metals on one substrate didn't: they were 0.44 eV off against 0.38, though 70% of those measured at 0.2 eV or more had the right sign. The works were compared with those of 62 pairs, mostly from liquid drops on ceramics or glass and then raised by 28% (the median by which the solid metals' calculated surface energies exceed their liquids' measured surface tensions), and were 0.76 J/m² too high on average, most of all on nitrides, SiC and diamond, and their differences were worse than predicting none (1.04 against 0.54 J/m²). The dipole is unchecked. Where two metals' barriers were calculated to differ by 0.65 eV or more, the measured difference was typically a third of that, so a ranking of metals is the calculation's, and may not hold in real contacts. The 25 electron barriers that were calculated at 0.6 eV or less, with 1.5 eV or more for holes, were 0.5 eV too low on average. About a fifth of the library was added after this comparison: most of its magnets, ordered alloys and semimetals, every crystal of over 24 atoms, and those with Pr, Nd or a noble gas. Eleven electron barriers with those metals, seven of them Cr's, were then 0.77 eV off, or 0.43 without Cr on BN, which was 2.2 eV too low. Three more were stopped unfinished.", "properties": {"electron barrier": {"bar": "missed, with an error in a change of substrate of 0.63 eV, against a bar of 0.40 and 1.31 for predicting no change", "least_change_taken_as_resolved": "0.65 eV"}, "hole barrier": {"bar": "missed, with an error in a change of substrate of 0.80 eV, against a bar of 0.40 and 1.71 for predicting no change", "least_change_taken_as_resolved": "0.8 eV"}}, "failed": {"a barrier's change between two metals on one substrate": "an error of 0.44 eV, against a bar of 0.40 and 0.38 for predicting no change", "work of separation": "an error in a change of 1.04 J/m², against a bar of 0.45 and 0.54 for predicting no change"}}, "known_limit": "Against measurements of liquid metals on crystals with a gap, this method's works of separation did worse than predicting no change. They are those of ideal, clean faces, and can be many times the measured ones, above all on diamond, SiC and nitrides. Our DFT code often warns that a k-mesh, which is shifted off Γ, lacks the crystal's symmetry. For 107 bulk crystals with that warning, the HSE06 gaps were within 0.1 eV of VASP's. Its effect on the slabs is untested.", "warnings": ["Nothing tests how far the two crystals would react in time, or whether this interface could be grown. Other faces, endings or oxygen contents can give very different values."], "caution": "Some of these results are doubtful; see the notes after them.", "substrate": {"formula": "GaSb", "space_group": "F-43m", "lattice_lengths_A": [6.11, 6.11, 6.11], "face": "(100)", "cells_in_the_ending": 2, "outer_planes_before_relaxing": "Ga, Sb₂ at 1.5 Å", "on_the_relaxed_bare_face": "each element's outermost atom lies at a depth of 0.0 Å for Ga and 0.1 Å for Sb", "hse06_gap_eV": 0.61, "r2scan_rvv10_gap_without_spin_orbit_coupling_eV": 0.49, "spin_orbit_coupling_included": true, "bare_ionisation_energy_eV": 4.34, "bare_electron_affinity_eV": 3.73}, "film": {"formula": "HfGe2", "space_group": "Cmcm", "lattice_lengths_A": [3.78, 14.938, 3.733], "face": "(010)", "cells_in_the_ending": 1, "outer_planes_before_relaxing": "Hf, Ge at 0.7 Å, Ge at 2.5 Å", "on_the_relaxed_bare_face": "each element's outermost atom lies at a depth of 0.0 Å for Ge and 0.2 Å for Hf", "note": "The lattice lengths are the unstrained crystal's, and the bare levels the strained film's.", "bare_work_function_eV": 3.8}, "fit": "5 cells of HfGe₂(010) on 4 of GaSb(100), with [201] along [01-1], in 74.7 Å² and 124 atoms; the film is strained by +3.5% and +2.2% in the plane and −2.2% along its normal", "values": {"electron_barrier_eV": 0.41, "hole_barrier_eV": 0.2, "work_of_separation_J_per_m2": 1.57, "shortest_distance_across_A": 2.73, "interface_dipole_eV": -0.35}, "standard_errors": {}, "definitions": {"electron_barrier_eV": "The substrate's conduction edge less the Fermi level.", "hole_barrier_eV": "The Fermi level less the substrate's valence edge.", "work_of_separation_J_per_m2": "The energy to part the interface into two relaxed slabs, with the film still strained.", "shortest_distance_across_A": "The shortest distance between an atom of the substrate and one of the film.", "interface_dipole_eV": "How far joining raises the film's levels against the substrate's, from where a common vacuum level puts them."}, "search": ["the learned potential PET-MAD, with D3's dispersion, relaxed 48 placings of 4 pairs of endings, and has a work of separation of 1.35 J/m² for this one", "GaSb(100) is made neutral by a partly filled outer plane, and ends, before relaxing and in 2 cells of its face, in Ga, Sb₂ at 1.5 Å", "HfGe₂ ends, before relaxing and in one cell of its face, in Hf, Ge at 0.7 Å, Ge at 2.5 Å"], "other_endings": ["in the same DFT with GaSb ending in Sb, Ga₂ at 1.5 Å, which ranks 0.16 J/m² behind: electron barrier 0.58 eV, hole barrier 0.03 eV, dipole −0.60 eV and work of separation 1.67 J/m², with a bare ionisation energy of 4.43 eV for GaSb and Ge–Ga nearest across (its joined cell's furthest atom, of Ge, moved 1.25 Å; less sure, for a field in a slab, states deep in a bare slab's gap, a rearranged joined cell and a rearranged bare slab)", "in the same DFT with HfGe₂ ending in Ge₂, Hf at 2.2 Å, Ge at 2.9 Å, which ranks 0.39 J/m² behind: electron barrier 0.45 eV, hole barrier 0.17 eV, dipole +0.91 eV and work of separation 1.20 J/m², with a bare work function of 5.09 eV for HfGe₂ and Ge–Ga nearest across (its joined cell's furthest atom, of Ga, moved 0.69 Å; less sure, for a rearranged bare slab)"], "bonding": "shortest distance across 2.73 Å (Ge–Ga, the film's atom first); contacts within 1.17 times their covalent radii and 0.7 Å of both atoms' shortest: Ge–Ga 2.7 per nm² at 2.73–2.77 Å, Hf–Ga 5.4 per nm² at 2.74–2.94 Å, Hf–Sb 8.0 per nm² at 2.96–3.41 Å", "structure": {"cell_A": [[0.0, 8.64, 0.0], [-8.64, 0.0, 0.0], [0.0, 0.0, 50.4]], "symbols": "Ga Sb Sb Ga Ga Sb Sb Ga Ga Sb Sb Ga Ga Sb Sb Ga Ga Sb Sb Ga Ga Sb Sb Ga Ga Sb Sb Ga Ga Sb Sb Ga Ga Sb Sb Ga Ga Sb Sb Ga Ga Sb Sb Ga Ga Sb Sb Ga Ga Sb Sb Ga Ga Sb Sb Ga Ga Sb Sb Ga Ga Sb Sb Ga Ge Ge Hf Ge Ge Hf Ge Ge Hf Ge Ge Hf Ge Ge Hf Ge Ge Hf Ge Ge Hf Ge Ge Hf Ge Ge Hf Ge Ge Hf Ge Ge Hf Ge Ge Hf Ge Ge Hf Ge Ge Hf Ge Ge Hf Ge Ge Hf Ge Ge Hf Ge Ge Hf Ge Ge Hf Ge Ge Hf", "substrate_atoms": 64, "positions_from_the_learned_potential_A": [[-4.31, 4.32, 6.94], [-6.8, 4.32, 7.05], [-1.82, 4.32, 7.05], [-2.16, 6.48, 8.66], [-2.16, 2.16, 8.66], [-8.64, 2.15, 10.23], [-0.0, 6.49, 10.23], [-0.0, 0.0, 11.75], [-0.0, 4.32, 11.75], [-6.48, 4.32, 13.28], [-2.16, 4.32, 13.28], [-6.48, 2.16, 14.81], [-6.48, 6.48, 14.81], [-0.0, 2.16, 16.33], [-0.0, 6.48, 16.33], [-4.32, 4.32, 17.86], [0.0, 4.32, 17.86], [-6.48, 4.32, 19.39], [-2.16, 4.32, 19.39], [-6.48, 2.16, 20.91], [-2.16, 2.16, 20.91], [0.0, 2.16, 22.44], [-0.0, 6.48, 22.44], [-4.32, 4.32, 23.97], [0.0, 4.32, 23.97], [-6.52, 4.37, 25.51], [-2.13, 4.27, 25.51], [-2.06, 6.4, 27.08], [-2.18, 2.05, 26.97], [-0.05, 1.82, 28.53], [-8.53, 6.73, 28.7], [-0.81, 4.26, 29.35], [-8.63, 8.64, 6.94], [-2.48, 0.0, 7.05], [-6.14, 8.64, 7.05], [-6.48, 2.16, 8.66], [-6.48, 6.48, 8.66], [-4.32, 6.47, 10.23], [-4.32, 2.17, 10.23], [-4.32, 4.32, 11.75], [-4.32, 0.0, 11.75], [-2.16, 0.0, 13.28], [-6.48, 0.0, 13.28], [-2.16, 6.48, 14.81], [-2.16, 2.16, 14.81], [-4.32, 6.48, 16.33], [-4.32, 2.16, 16.33], [0.0, 0.0, 17.86], [-4.32, 0.0, 17.86], [-2.16, 8.64, 19.39], [-6.48, 0.0, 19.39], [-2.16, 6.48, 20.91], [-6.48, 6.48, 20.91], [-4.32, 6.48, 22.44], [-4.32, 2.16, 22.44], [0.0, 0.0, 23.97], [-4.32, 0.0, 23.97], [-2.17, 8.54, 25.49], [-6.45, 0.06, 25.49], [-6.5, 2.21, 27.03], [-6.46, 6.56, 27.03], [-4.26, 6.3, 28.53], [-4.31, 2.71, 28.59], [-4.38, 0.21, 29.31], [-3.28, 5.39, 43.44], [-4.14, 2.8, 43.46], [-5.01, 4.52, 41.18], [-2.42, 3.65, 40.92], [-5.87, 6.25, 39.0], [-3.28, 5.39, 38.36], [-2.41, 3.66, 36.22], [-5.01, 4.52, 36.23], [-4.14, 2.77, 34.12], [-3.3, 5.38, 33.45], [-5.09, 4.52, 31.49], [-4.16, 7.05, 31.37], [-1.56, 1.93, 43.44], [-2.42, 7.99, 43.46], [-3.28, 1.06, 41.18], [-0.69, 0.2, 40.92], [-4.14, 2.8, 39.0], [-1.55, 1.93, 38.36], [-0.69, 0.2, 36.22], [-3.28, 1.06, 36.23], [-2.41, 8.0, 34.11], [-1.48, 1.94, 33.39], [-3.16, 0.96, 31.58], [-2.51, 3.61, 31.36], [-8.47, 7.12, 43.44], [-0.69, 4.53, 43.46], [-1.56, 6.24, 41.18], [-7.6, 5.38, 40.92], [-2.42, 7.98, 39.0], [-8.46, 7.12, 38.36], [-7.6, 5.39, 36.22], [-1.55, 6.25, 36.23], [-0.69, 4.54, 34.12], [-8.48, 7.16, 33.36], [-1.61, 6.21, 31.57], [-0.59, 0.16, 31.08], [-6.74, 3.66, 43.44], [-7.6, 1.07, 43.46], [-8.47, 2.79, 41.18], [-5.88, 1.92, 40.92], [-0.69, 4.52, 39.0], [-6.74, 3.66, 38.36], [-5.87, 1.93, 36.22], [-8.46, 2.79, 36.23], [-7.6, 1.05, 34.11], [-6.75, 3.63, 33.39], [-8.43, 2.78, 31.42], [-7.64, 5.42, 31.38], [-5.01, 0.2, 43.44], [-5.87, 6.26, 43.46], [-6.74, 7.97, 41.18], [-4.15, 7.11, 40.92], [-7.6, 1.07, 39.0], [-5.01, 0.2, 38.36], [-4.14, 7.11, 36.22], [-6.74, 7.97, 36.23], [-5.89, 6.25, 34.12], [-5.03, 0.2, 33.4], [-6.68, 8.0, 31.43], [-5.77, 1.91, 31.28]], "relaxed_positions_A": [[-4.31, 4.32, 6.94], [-6.8, 4.32, 7.05], [-1.82, 4.32, 7.05], [-2.16, 6.48, 8.66], [-2.16, 2.16, 8.66], [-8.64, 2.15, 10.23], [-0.0, 6.49, 10.23], [0.0, 0.0, 11.75], [0.0, 4.32, 11.75], [-6.48, 4.32, 13.28], [-2.16, 4.32, 13.28], [-6.48, 2.16, 14.81], [-6.48, 6.48, 14.81], [0.0, 2.16, 16.33], [0.0, 6.48, 16.33], [-4.32, 4.32, 17.86], [0.0, 4.32, 17.86], [-6.48, 4.32, 19.39], [-2.16, 4.32, 19.39], [-6.48, 2.16, 20.91], [-2.16, 2.16, 20.91], [0.0, 2.16, 22.44], [0.0, 6.48, 22.44], [-4.32, 4.32, 23.97], [0.0, 4.32, 23.97], [-6.52, 4.39, 25.52], [-2.14, 4.26, 25.5], [-2.07, 6.39, 27.09], [-2.19, 2.06, 26.99], [-0.07, 1.81, 28.55], [-8.55, 6.76, 28.75], [-0.72, 4.2, 29.46], [-8.63, 8.64, 6.94], [-2.48, 0.0, 7.05], [-6.14, 8.64, 7.05], [-6.48, 2.16, 8.66], [-6.48, 6.48, 8.66], [-4.32, 6.47, 10.23], [-4.32, 2.17, 10.23], [-4.32, 4.32, 11.75], [-4.32, 0.0, 11.75], [-2.16, 0.0, 13.28], [-6.48, 0.0, 13.28], [-2.16, 6.48, 14.81], [-2.16, 2.16, 14.81], [-4.32, 6.48, 16.33], [-4.32, 2.16, 16.33], [0.0, 0.0, 17.86], [-4.32, 0.0, 17.86], [-2.16, 8.64, 19.39], [-6.48, 0.0, 19.39], [-2.16, 6.48, 20.91], [-6.48, 6.48, 20.91], [-4.32, 6.48, 22.44], [-4.32, 2.16, 22.44], [0.0, 0.0, 23.97], [-4.32, 0.0, 23.97], [-2.17, 8.53, 25.49], [-6.45, 0.07, 25.5], [-6.51, 2.24, 27.07], [-6.46, 6.58, 27.07], [-4.25, 6.31, 28.57], [-4.28, 2.74, 28.64], [-4.48, 0.2, 29.31], [-3.31, 5.42, 43.53], [-4.17, 2.83, 43.56], [-5.03, 4.54, 41.28], [-2.44, 3.68, 41.01], [-5.89, 6.28, 39.1], [-3.3, 5.41, 38.46], [-2.44, 3.69, 36.32], [-5.03, 4.55, 36.32], [-4.18, 2.81, 34.2], [-3.3, 5.42, 33.64], [-5.11, 4.53, 31.69], [-4.21, 7.05, 31.43], [-1.58, 1.96, 43.53], [-2.44, 8.01, 43.56], [-3.31, 1.09, 41.28], [-0.71, 0.22, 41.01], [-4.17, 2.82, 39.1], [-1.57, 1.96, 38.46], [-0.71, 0.23, 36.32], [-3.3, 1.09, 36.32], [-2.43, 8.03, 34.19], [-1.56, 1.96, 33.57], [-3.22, 0.98, 31.6], [-2.54, 3.65, 31.43], [-8.49, 7.14, 43.53], [-0.71, 4.56, 43.56], [-1.58, 6.27, 41.28], [-7.63, 5.41, 41.01], [-2.44, 8.01, 39.1], [-8.49, 7.14, 38.46], [-7.62, 5.41, 36.32], [-1.57, 6.27, 36.32], [-0.7, 4.57, 34.2], [-8.43, 7.23, 33.42], [-1.61, 6.27, 31.74], [-0.57, 0.21, 31.12], [-6.76, 3.69, 43.53], [-7.62, 1.1, 43.56], [-8.49, 2.82, 41.28], [-5.9, 1.95, 41.01], [-0.71, 4.55, 39.1], [-6.76, 3.69, 38.46], [-5.89, 1.96, 36.32], [-8.49, 2.82, 36.32], [-7.62, 1.1, 34.21], [-6.77, 3.67, 33.58], [-8.44, 2.8, 31.66], [-7.63, 5.47, 31.4], [-5.03, 0.23, 43.53], [-5.89, 6.29, 43.56], [-6.76, 8.0, 41.28], [-4.17, 7.14, 41.01], [-7.62, 1.09, 39.1], [-5.03, 0.23, 38.46], [-4.17, 7.14, 36.32], [-6.76, 8.0, 36.32], [-5.89, 6.26, 34.23], [-5.09, 0.18, 33.4], [-6.67, 8.01, 31.04], [-5.83, 1.92, 31.26]], "largest_force_eV_per_A": 0.05}, "notes_on_the_results": {"warnings": ["GaSb's bare levels, and so the dipole, are those of its partly filled plane, and may be far from a real surface's. So may the line-up, where the crystals hardly bond.", "Alone, the slab of GaSb has rearranged, moving an atom of Ga by 1.3 Å. Its bare levels are that slab's, and the work is measured against it."]}, "run_times": ["structure search with the learned potential PET-MAD and D3 (124 atoms): 313 s on 16 vCPUs (AMD EPYC).", "r²SCAN+rVV10 potentials and edges of a bulk crystal in our DFT code (2 atoms): 4 s on 16 vCPUs (AMD EPYC).", "HSE06 band edges of a bulk crystal in our DFT code (2 atoms): 8 s on 16 vCPUs (AMD EPYC).", "r²SCAN+rVV10 relaxation of a slab in our DFT code, 7 runs (60 to 124 atoms): 127 to 775 s each on 16 vCPUs (Intel Xeon).", "r²SCAN+rVV10 single point of a slab in our DFT code, 7 runs (60 to 124 atoms): 85 to 821 s each on 16 vCPUs (AMD EPYC, Intel Xeon)."]}